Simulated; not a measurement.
{"formula": "Sr8AlRh3O16", "space_group": "I-42m", "property": "lattice thermal conductivity", "of": {"temperature_K": 300}, "method": {"name": "harmonic phonons by finite displacements in r²SCAN", "program": "Our DFT code for the forces and phonopy 4.13 for the interpolation, with our own scripts for the force constants and sums", "known_error": "In our tests of r²SCAN, 11 of 136 crystals with a measured structure had an imaginary mode, and in 7 crystals whose lowest mode was at 20i to 73i cm⁻¹, VASP's lay within 9 cm⁻¹ of it."}, "notes": ["Its magnetic state has less symmetry than its space group, as has any distortion that comes with it, which can split modes, and where it makes two kinds of one named point, the softer is listed.", "The electrons are smeared by 0.15 eV, which weakens any anomaly that comes from the Fermi surface.", "The k-points can move a metal's low modes far: in our tests a denser mesh raised one by half in one metal, and made a large imaginary one real in another.", "The spectrum is that of this magnetic state, and weak moments that the real metal lacks could hide an instability.", "Wavevectors q are in the reciprocal axes of the conventional cell.", "The remaining notes are on the crystal's structure and ground state.", "Without a U, r²SCAN can turn an insulating oxide or halide with moments into a metal.", "r²SCAN can give a metal moments that are too large, or that the real one lacks, and can choose the wrong order."], "caution": "Some of these results are doubtful; see the notes after them.", "structure": {"cell": {"a": 5.439, "c": 25.422}, "sites": [["Sr", "4e", 0, 0, 0.1731], ["Sr", "4e", 0, 0, 0.3247], ["Sr", "8h", 0, 0.5, 0.0706], ["Al", "2a", 0, 0, 0], ["Rh", "2b", 0, 0, 0.5], ["Rh", "4d", 0, 0.5, 0.25], ["O", "4e", 0, 0, 0.0757], ["O", "4e", 0, 0, 0.4212], ["O", "8h", 0, 0.5, 0.169], ["O", "8i", 0.2013, 0.2013, 0.2495], ["O", "8i", 0.2471, 0.2471, 0]], "relaxed_in": "r²SCAN", "starting_structure": "a guess, made by putting other elements into another crystal's structure, and relaxing or resizing it with learned potentials"}, "values": {"conductivity_W_per_m_K": null}, "ground_state": {"method": "r²SCAN", "program": "our DFT code", "energy_above_hull_meV_per_atom": 0, "magnetic_order": "antiferromagnetic", "kind_of_order_is_decided_in_this_method": false}, "notes_on_the_results": {"notes": ["Those differ slightly, which adds to the error of any difference between the runs, and can by itself fail a check.", "No conductivity was calculated, since the Boltzmann equation needs every phonon to be real.", "There are imaginary modes at 1 of the 5 wavevectors that were calculated. The lowest calculated mode is 39i cm⁻¹ at q = (1/2, 0, 1/2). It has 56% of its kinetic energy on O, 27% on Sr and 16% on Rh, and moves the atoms mostly perpendicular to c. O moves furthest. So in r²SCAN the crystal would distort at 0 K, but that functional can invent such a mode in a magnetic metal. In our test it gave a stable ferromagnet (hcp Co) a mode of about 250i cm⁻¹ in two codes, where PBEsol has a real one at 266 cm⁻¹.", "The remaining notes are on the crystal's structure and ground state.", "The magnetic order is undecided, since the lowest states are too close to rank with confidence.", "In its magnetic order, a distortion strains the crystal by up to 0.3% and shifts atoms by up to 0.01 Å, which is averaged out in the structure that is given.", "The ground state leaves out spin–orbit coupling, which is strong on Rh, and can change or remove the moments, and with them the order and any gap."]}, "run_times": {"this_property": ["Our DFT code, r²SCAN single point, 92 runs (spin-polarised): from 2.6 min (56 atoms, 96 k-points) to 11 min (112 atoms, 48 k-points) on 16 vCPUs (AMD EPYC), summing to 6.8 h.", "Our DFT code, r²SCAN single point, 215 runs (112 atoms, spin-polarised): from 4.0 min (48 k-points) to 34 min (96 k-points) on 32 vCPUs (AMD EPYC), summing to 25 h.", "Our DFT code, r²SCAN single point, 27 runs (56 atoms, 192 k-points, spin-polarised): 74 to 99 min each on 16 vCPUs (AMD EPYC), summing to 37 h.", "phonopy, phonon spectrum and thermal properties from given force constants (28 atoms): 2 s on 4 vCPUs (AMD EPYC).", "phonopy, phonon density of states from given force constants (28 atoms): 2 s on 4 vCPUs (AMD EPYC).", "Together these used 1515 vCPU-hours."]}}